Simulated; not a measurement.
{"material": "Fddd TiGe₂(010) on F-43m GaSb(111)A", "family": "metals on semiconductors and insulators", "design": {"substrate": "GaSb", "film": "TiGe2", "fit": 1}, "method": "One abrupt interface between two stoichiometric slabs in vacuum, at 0 K, with the film strained to the substrate. Indices are on the axes of each space group's standard setting. Each crystal was relaxed beforehand in r²SCAN+rVV10 in VASP. The learned potential PET-MAD ranked its faces and endings, and with D3 chose the arrangement, and but for magnetic metals and some other magnets set the film's thinning and inner displacements and each slab's far face, which DFT holds as they are. r²SCAN+rVV10 in our DFT code (PAW, 480 eV, dipole correction) relaxed up to 6 Å on each side of the interface, and the same atoms of each slab alone, for up to three pairs of endings. The values are those of the pair with the highest work of separation less the cost of its two cuts, which is the potential's less what the bare slabs gain in DFT. Band edges are those of the unstrained bulk crystals in HSE06, plus any spin–orbit shift from r²SCAN in VASP, lined up by the atoms' potentials in each slab's middle, and followed to the interface along any field there.", "check_against_measurements": {"summary": "The barriers were compared with published measurements on 249 pairs, whatever face was measured and with a pair's two barriers related by its measured gap, and were 0.45 eV off for electrons and 0.53 for holes (root mean square), with the largest misses on wide gaps. Their differences between two substrates under one metal beat predicting none, though for electrons only narrowly without the gaps of over 5 eV, but those between two metals on one substrate didn't: they were 0.44 eV off against 0.38, though 70% of those measured at 0.2 eV or more had the right sign. The works were compared with those of 62 pairs, mostly from liquid drops on ceramics or glass and then raised by 28% (the median by which the solid metals' calculated surface energies exceed their liquids' measured surface tensions), and were 0.76 J/m² too high on average, most of all on nitrides, SiC and diamond, and their differences were worse than predicting none (1.04 against 0.54 J/m²). The dipole is unchecked. Where two metals' barriers were calculated to differ by 0.65 eV or more, the measured difference was typically a third of that, so a ranking of metals is the calculation's, and may not hold in real contacts. The 25 electron barriers that were calculated at 0.6 eV or less, with 1.5 eV or more for holes, were 0.5 eV too low on average. About a fifth of the library was added after this comparison: most of its magnets, ordered alloys and semimetals, every crystal of over 24 atoms, and those with Pr, Nd or a noble gas. Eleven electron barriers with those metals, seven of them Cr's, were then 0.77 eV off, or 0.43 without Cr on BN, which was 2.2 eV too low. Three more were stopped unfinished.", "properties": {"electron barrier": {"bar": "missed, with an error in a change of substrate of 0.63 eV, against a bar of 0.40 and 1.31 for predicting no change", "least_change_taken_as_resolved": "0.65 eV"}, "hole barrier": {"bar": "missed, with an error in a change of substrate of 0.80 eV, against a bar of 0.40 and 1.71 for predicting no change", "least_change_taken_as_resolved": "0.8 eV"}}, "failed": {"a barrier's change between two metals on one substrate": "an error of 0.44 eV, against a bar of 0.40 and 0.38 for predicting no change", "work of separation": "an error in a change of 1.04 J/m², against a bar of 0.45 and 0.54 for predicting no change"}}, "known_limit": "Against measurements of liquid metals on crystals with a gap, this method's works of separation did worse than predicting no change. They are those of ideal, clean faces, and can be many times the measured ones, above all on diamond, SiC and nitrides. Our DFT code often warns that a k-mesh, which is shifted off Γ, lacks the crystal's symmetry. For 107 bulk crystals with that warning, the HSE06 gaps were within 0.1 eV of VASP's. Its effect on the slabs is untested.", "warnings": ["Nothing tests how far the two crystals would react in time, or whether this interface could be grown. Other faces, endings or oxygen contents can give very different values."], "caution": "Some of these results are doubtful; see the notes after them.", "substrate": {"formula": "GaSb", "space_group": "F-43m", "lattice_lengths_A": [6.11, 6.11, 6.11], "face": "(111)A", "cells_in_the_ending": 4, "outer_planes_before_relaxing": "Sb, Ga₄ at 2.6 Å", "on_the_relaxed_bare_face": "each element's outermost atom lies at a depth of 0.0 Å for Sb and 1.9 Å for Ga", "hse06_gap_eV": 0.61, "r2scan_rvv10_gap_without_spin_orbit_coupling_eV": 0.49, "spin_orbit_coupling_included": true, "bare_ionisation_energy_eV": 4.63, "bare_electron_affinity_eV": 4.02}, "film": {"formula": "TiGe2", "space_group": "Fddd", "lattice_lengths_A": [5.016, 8.589, 8.74], "face": "(010)", "cells_in_the_ending": 1, "outer_planes_before_relaxing": "Ge, Ti at 0.7 Å, Ge at 1.4 Å, Ge at 2.1 Å", "on_the_relaxed_bare_face": "each element's outermost atom lies at a depth of 0.0 Å for Ge and 0.7 Å for Ti", "note": "The lattice lengths are the unstrained crystal's, and the bare levels the strained film's.", "bare_work_function_eV": 4.67}, "fit": "3 cells of TiGe₂(010) on 4 of GaSb(111)A, with [301] along [10-1], in 64.7 Å² and 110 atoms; the film is strained by −0.5% and −1.1% in the plane and +0.7% along its normal", "values": {"electron_barrier_eV": 0.53, "hole_barrier_eV": 0.09, "work_of_separation_J_per_m2": 1.24, "shortest_distance_across_A": 2.58, "interface_dipole_eV": 0.12}, "standard_errors": {}, "definitions": {"electron_barrier_eV": "The substrate's conduction edge less the Fermi level.", "hole_barrier_eV": "The Fermi level less the substrate's valence edge.", "work_of_separation_J_per_m2": "The energy to part the interface into two relaxed slabs, with the film still strained.", "shortest_distance_across_A": "The shortest distance between an atom of the substrate and one of the film.", "interface_dipole_eV": "How far joining raises the film's levels against the substrate's, from where a common vacuum level puts them."}, "search": ["the learned potential PET-MAD, with D3's dispersion, relaxed 32 placings of 2 pairs of endings, and has a work of separation of 1.33 J/m² for this one", "GaSb(111)A is made neutral by a partly filled outer plane, and ends, before relaxing and in 4 cells of its face, in Sb, Ga₄ at 2.6 Å", "TiGe₂ ends, before relaxing and in one cell of its face, in Ge, Ti at 0.7 Å, Ge at 1.4 Å, Ge at 2.1 Å"], "other_endings": ["in the same DFT with GaSb ending in Ga₃, Sb₄ at 0.9 Å, which ranks 0.25 J/m² behind: electron barrier 0.50 eV, hole barrier 0.11 eV, dipole +0.60 eV and work of separation 0.86 J/m², with a bare ionisation energy of 4.17 eV for GaSb and Ge–Ga nearest across (its joined cell's furthest atom, of Ga, moved 0.61 Å; less sure, for a field in a slab and states deep in a bare slab's gap)"], "bonding": "shortest distance across 2.58 Å (Ge–Ga, the film's atom first); contacts within 1.17 times their covalent radii and 0.7 Å of both atoms' shortest: Ge–Ga 4.6 per nm² at 2.58–2.74 Å, Ti–Sb 3.1 per nm² at 2.82–2.90 Å, Ge–Sb 4.6 per nm² at 2.83–2.89 Å, Ti–Ga 1.5 per nm² at 2.99 Å", "structure": {"cell_A": [[8.64, 0.0, 0.0], [-4.32, 7.483, 0.0], [0.0, 0.0, 50.4]], "symbols": "Sb Sb Sb Ga Ga Ga Ga Sb Sb Sb Sb Ga Ga Ga Ga Sb Sb Sb Sb Ga Ga Ga Ga Sb Sb Sb Sb Ga Ga Ga Ga Sb Sb Sb Sb Ga Ga Ga Ga Sb Sb Sb Sb Ga Ga Ga Ga Sb Sb Sb Sb Ga Ga Ga Ga Sb Ge Ti Ge Ge Ti Ge Ge Ti Ge Ge Ti Ge Ge Ti Ge Ge Ti Ge Ge Ti Ge Ge Ti Ge Ge Ti Ge Ge Ti Ge Ge Ti Ge Ge Ti Ge Ge Ti Ge Ge Ti Ge Ge Ti Ge Ge Ti Ge Ge Ti Ge Ge Ti Ge", "substrate_atoms": 56, "positions_from_the_learned_potential_A": [[2.11, 6.27, 6.8], [4.33, 2.41, 6.79], [-2.09, 6.27, 6.8], [4.33, 6.89, 8.02], [5.97, 4.03, 8.02], [0.01, 7.48, 7.99], [2.68, 4.03, 8.02], [0.01, 0.01, 10.61], [-2.15, 3.73, 10.61], [0.01, 7.48, 10.64], [2.16, 3.74, 10.61], [2.18, 1.24, 11.51], [0.01, 4.99, 11.51], [6.48, 1.24, 11.51], [4.33, 4.99, 11.52], [2.16, 1.25, 14.16], [-0.0, 4.99, 14.16], [6.48, 1.25, 14.16], [4.32, 4.99, 14.16], [4.32, 2.49, 15.05], [2.16, 6.24, 15.05], [0.0, 2.49, 15.05], [-2.16, 6.24, 15.05], [4.32, 2.49, 17.69], [2.16, 6.24, 17.69], [0.0, 2.49, 17.69], [-2.16, 6.24, 17.69], [-2.16, 3.74, 18.57], [-0.0, 0.0, 18.57], [2.16, 3.74, 18.57], [4.32, 0.0, 18.57], [-2.16, 3.74, 21.22], [-0.0, 0.0, 21.22], [2.16, 3.74, 21.22], [4.32, 0.0, 21.22], [-0.0, 4.99, 22.1], [2.16, 1.25, 22.1], [4.32, 4.99, 22.1], [6.48, 1.25, 22.1], [-0.0, 4.99, 24.75], [2.16, 1.25, 24.75], [4.32, 4.99, 24.75], [6.48, 1.25, 24.75], [2.18, 6.26, 25.63], [4.32, 2.5, 25.69], [-2.17, 6.23, 25.71], [-0.01, 2.49, 25.48], [2.22, 6.38, 28.28], [4.32, 2.57, 28.38], [-2.14, 6.16, 28.43], [-0.15, 2.44, 28.05], [0.12, 0.09, 29.31], [-2.12, 3.69, 29.55], [4.3, 0.06, 29.23], [2.01, 3.78, 28.7], [0.66, 4.17, 30.94], [2.78, 5.43, 43.61], [0.63, 1.71, 42.88], [-3.7, 6.7, 42.37], [7.1, 0.47, 41.75], [2.78, 5.46, 40.81], [0.62, 1.71, 40.14], [-3.7, 6.7, 39.48], [7.1, 0.46, 38.75], [2.78, 5.45, 38.03], [0.62, 1.71, 37.29], [-3.71, 6.7, 36.56], [7.1, 0.47, 35.86], [2.78, 5.46, 35.17], [0.63, 1.68, 34.44], [0.64, 4.18, 33.82], [7.06, 0.5, 33.03], [2.75, 5.47, 32.41], [0.45, 1.37, 31.54], [2.78, 0.44, 43.61], [4.95, 4.2, 42.88], [4.94, 1.71, 42.37], [2.78, 2.96, 41.75], [2.78, 0.47, 40.81], [4.94, 4.21, 40.14], [4.94, 1.71, 39.48], [2.78, 2.96, 38.75], [2.78, 0.46, 38.03], [4.94, 4.2, 37.29], [4.94, 1.71, 36.56], [2.78, 2.97, 35.88], [2.79, 0.48, 35.18], [4.93, 4.2, 34.49], [-3.7, 6.67, 33.61], [2.76, 2.95, 32.85], [2.77, 0.46, 32.43], [4.98, 4.36, 31.69], [-1.54, 2.94, 43.61], [0.63, 6.69, 42.88], [0.62, 4.2, 42.37], [-1.54, 5.45, 41.75], [-1.54, 2.96, 40.81], [0.62, 6.7, 40.14], [0.62, 4.21, 39.48], [-1.54, 5.45, 38.75], [-1.54, 2.96, 38.03], [0.62, 6.7, 37.29], [0.62, 4.21, 36.61], [-1.54, 5.45, 35.87], [-1.55, 2.95, 35.13], [0.61, 6.71, 34.44], [4.9, 1.76, 33.59], [-1.51, 5.47, 33.0], [-1.5, 3.01, 32.33], [0.68, 6.89, 31.61]], "relaxed_positions_A": [[2.11, 6.27, 6.8], [4.33, 2.41, 6.79], [-2.09, 6.27, 6.8], [4.33, 6.89, 8.02], [5.97, 4.03, 8.02], [0.01, 7.48, 7.99], [2.68, 4.03, 8.02], [0.01, 0.01, 10.61], [-2.15, 3.73, 10.61], [0.01, 7.48, 10.64], [2.16, 3.74, 10.61], [2.18, 1.24, 11.51], [0.01, 4.99, 11.51], [6.48, 1.24, 11.51], [4.33, 4.99, 11.52], [2.16, 1.25, 14.16], [0.0, 4.99, 14.16], [6.48, 1.25, 14.16], [4.32, 4.99, 14.16], [4.32, 2.49, 15.05], [2.16, 6.24, 15.05], [0.0, 2.49, 15.05], [-2.16, 6.24, 15.05], [4.32, 2.49, 17.69], [2.16, 6.24, 17.69], [0.0, 2.49, 17.69], [-2.16, 6.24, 17.69], [-2.16, 3.74, 18.57], [0.0, 0.0, 18.57], [2.16, 3.74, 18.57], [4.32, 0.0, 18.57], [-2.16, 3.74, 21.22], [0.0, 0.0, 21.22], [2.16, 3.74, 21.22], [4.32, 0.0, 21.22], [0.0, 4.99, 22.1], [2.16, 1.25, 22.1], [4.32, 4.99, 22.1], [6.48, 1.25, 22.1], [0.0, 4.99, 24.75], [2.16, 1.25, 24.75], [4.32, 4.99, 24.75], [6.48, 1.25, 24.75], [2.18, 6.26, 25.64], [4.32, 2.5, 25.69], [-2.17, 6.23, 25.71], [-0.01, 2.49, 25.45], [2.23, 6.4, 28.3], [4.31, 2.53, 28.39], [-2.16, 6.17, 28.42], [-0.16, 2.5, 28.02], [0.13, 0.18, 29.27], [-2.14, 3.7, 29.56], [4.29, 0.02, 29.26], [2.03, 3.81, 28.69], [0.64, 4.15, 30.92], [2.78, 5.41, 43.69], [0.63, 1.68, 42.96], [-3.7, 6.67, 42.45], [7.1, 0.44, 41.83], [2.78, 5.43, 40.89], [0.62, 1.69, 40.22], [-3.7, 6.68, 39.56], [7.1, 0.44, 38.83], [2.78, 5.43, 38.11], [0.62, 1.69, 37.37], [-3.7, 6.68, 36.58], [7.1, 0.45, 35.94], [2.78, 5.45, 35.23], [0.63, 1.66, 34.46], [0.64, 4.16, 33.81], [7.09, 0.47, 32.95], [2.72, 5.43, 32.48], [0.53, 1.38, 31.53], [2.78, 0.42, 43.69], [4.95, 4.18, 42.96], [4.94, 1.69, 42.45], [2.78, 2.94, 41.83], [2.78, 0.45, 40.89], [4.94, 4.19, 40.22], [4.94, 1.69, 39.56], [2.78, 2.94, 38.83], [2.78, 0.44, 38.11], [4.94, 4.18, 37.37], [4.94, 1.69, 36.57], [2.77, 2.96, 35.94], [2.79, 0.47, 35.24], [4.92, 4.17, 34.54], [-3.72, 6.65, 33.69], [2.82, 2.95, 32.93], [2.75, 0.45, 32.52], [5.0, 4.44, 31.73], [-1.54, 2.92, 43.69], [0.63, 6.67, 42.96], [0.62, 4.18, 42.45], [-1.54, 5.43, 41.83], [-1.54, 2.94, 40.89], [0.62, 6.68, 40.22], [0.62, 4.19, 39.56], [-1.54, 5.43, 38.83], [-1.54, 2.94, 38.11], [0.62, 6.68, 37.37], [0.61, 4.19, 36.65], [-1.55, 5.42, 35.92], [-1.53, 2.93, 35.19], [0.61, 6.67, 34.49], [4.95, 1.72, 33.66], [-1.51, 5.46, 33.02], [-1.47, 2.99, 32.38], [0.65, 6.88, 31.67]], "largest_force_eV_per_A": 0.045}, "notes_on_the_results": {"warnings": ["GaSb's bare levels, and so the dipole, are those of its partly filled plane, and may be far from a real surface's. So may the line-up, where the crystals hardly bond.", "The joined cell has rearranged, moving an atom of Sb in GaSb by 1.8 Å, and another search could end elsewhere.", "Alone, the slab of GaSb has rearranged, moving an atom of Sb by 2.6 Å. Its bare levels are that slab's, and the work is measured against it."]}, "run_times": ["structure search with the learned potential PET-MAD and D3 (110 atoms): 182 s on 16 vCPUs (AMD EPYC).", "r²SCAN+rVV10 potentials and edges of a bulk crystal in our DFT code (2 atoms): 4 s on 16 vCPUs (AMD EPYC).", "HSE06 band edges of a bulk crystal in our DFT code (2 atoms): 8 s on 16 vCPUs (AMD EPYC).", "r²SCAN+rVV10 relaxation of a slab in our DFT code, 5 runs (54 to 110 atoms): 57 to 277 s each on 16 vCPUs (AMD EPYC).", "r²SCAN+rVV10 single point of a slab in our DFT code, 5 runs (54 to 110 atoms): 42 to 297 s each on 16 vCPUs (AMD EPYC, Intel Xeon)."]}